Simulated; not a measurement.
{"reaction": "Zr(CH3)Cl3 + Al(CH3)3 → Zr(CH3)2Cl2 + Al(CH3)2Cl", "what": "Exchange of ligands in the gas: Cl on Zr changes places with CH3 on the Al of Al(CH3)3.", "about": "One reaction of two uncharged molecules in the gas. The first is a precursor for atomic layer or chemical vapour deposition, a fragment of one or the product of its earlier exchanges, and the other a co-reactant, etchant, by-product or radical that it may meet. Such reactions run where doses overlap, and are only analogues of those on a surface. The reaction was listed by rule, so the same pair may react faster in another way, and its molecules may never have been made. Each is taken as a monomer, though some, such as BH3 and many of Al's, dimerise. Formulas show which atoms are joined, and no multiple bonds.", "method": {"program": "PySCF 2.15.1, in Gaussian basis sets with density fitting. Elements beyond Kr have scalar-relativistic core potentials, and lighter ones no relativity.", "search": "The learned potential OrbMol-v2 searched each molecule's shapes, conformers and spins. It sought the path from random guesses with the bonds half made, and by drawing the free molecules together, and followed each saddle down on both sides. Isomers of one complex are taken to interconvert freely.", "structures": "The lowest few forms of each molecule and the lowest path's saddles were relaxed in ωB97X-D3(BJ), in def2-TZVP with def2-SVP on C and H. So were that path's intermediates, and the reactants' complex and the deepest one where the potential binds them by over 34 kJ/mol, in one whole spin. That functional also gave the harmonic vibrations (by finite differences), the dipoles, the Mayer bond orders and the Hirshfeld charges, whose free atoms are spherical, spin-restricted Hartree–Fock ones.", "energies": "Single points on those structures in def2-TZVPD, with no counterpoise correction. ωB97M-V is the main method, and each molecule has the spin that is lowest in it. Open shells are unrestricted, and so is a singlet saddle, pair's complex or molecule with a partly filled d shell, where ωB97X-D3(BJ) finds that lower. Those states were tested for stability only in that functional, from which the others start. The d⁰ molecules of Cr, Ru and Os were tested too, unless a doubt says otherwise, but are taken as open shells only where all four functionals prefer that by 8 kJ/mol or more, since exact exchange favours it. Other singlet molecules are restricted and untested. r²SCAN has no exact exchange, and usually puts barriers too low. Spin–orbit coupling is left out, but for the levels of free O, OH and halogen atoms, which are from separate first-order PBE0 runs in our DFT code.", "CCSD(T)": "On restricted Hartree–Fock orbitals with a frozen core, in def2-TZVPP, plus MP2's change on going to def2-QZVPP. It isn't extrapolated to a complete basis. Transition metals' outer s and p shells, and the d shells of Ga to Br and In to I, are correlated in these valence bases with no counterpoise correction, which overbinds their saddles and complexes (by up to 26 kJ/mol, or 39%, in a few tests in MP2).", "thermal_terms": "Ideal gases at 1 bar, of rigid rotors with unscaled harmonic vibrations, each in one conformer. The entropy of modes under about 100 cm⁻¹ is damped by Grimme's formula. All the methods share these terms.", "rates": "Transition-state theory from the free reactants over each saddle, with Eckart's tunnelling. That is in series with their meeting, as hard spheres 5 Å across, and with the products' parting, by detailed balance with such a meeting (or for a single product, with its falling apart at kT/h). They're forward rates, in the limit of high pressure, with any complex in a steady state. An error of 10 kJ/mol changes one eightfold at 300 °C. The shared entropies' error can be tenfold too, and isn't in the spread."}, "known_errors": ["Against measurements on small molecules, ωB97M-V missed three of our five marks. Its reaction enthalpies are off by 7 kJ/mol on average (8%) in 27 cases with no transition metal, which passed, and by 20 (24%) in 14 with one, which missed. Its 16 rates of abstraction are off threefold on average, which passed. Its 12 other rates are off twentyfold, and their changes between like cases by 106%, which missed. The worst are its only two of transition metals: Ti(NMe2)4 with NH3 is ten million times too slow, for no known reason, and Fe(CO)4 with H2, which changes spin, 20,000 times too fast. Its 20 activation energies are off by 7 kJ/mol (42%), which missed. In that order CCSD(T), which lacks that Ti case, is off by 6%, 16%, elevenfold, eightfold and 21%. Four more cases have no calculated rate. Nearly all the rates are of silanes and germanes, and none is of Mo, W, Ru, Rh or Ir, nor of an exchange between centres, a silylation, an addition to an oxo or a transfer of O.", "In 47 random cases with a rate, most of them small, a separate search from other random starts gave one over ten times higher in 1 (2%), by 300,000 times, and over ten times lower in 2.", "DFT refines only the potential's lowest saddle for a stage, unless that fails. "], "molecules": {"Zr(CH3)Cl3": {"spin": "singlet", "reacting_bonds": ["Zr–Cl 2.33 Å, order 1.08"], "charges_e": ["Zr +0.66"], "dipole_D": 1.37, "symmetry_number": 3}, "Al(CH3)3": {"spin": "singlet", "reacting_bonds": ["Al–C 1.96 Å, order 1.05"], "dipole_D": 0.01, "symmetry_number": 6}, "Zr(CH3)2Cl2": {"spin": "singlet", "reacting_bonds": ["Zr–C 2.18 Å, order 1.06"], "charges_e": ["Zr +0.69"], "dipole_D": 1.82, "symmetry_number": 2}, "Al(CH3)2Cl": {"spin": "singlet", "reacting_bonds": ["Al–Cl 2.11 Å, order 1.14"], "charges_e": ["Al +0.58"], "dipole_D": 2.18, "symmetry_number": 2}}, "reaction_enthalpy_at_298_K_kJ_mol": {"ωB97M-V": 24.1, "PW6B95-D3(BJ)": 26.7, "PBE0-D3(BJ)": 26.0, "r²SCAN-D4": 26.4, "CCSD(T)": 27.1, "range": "3.0 kJ/mol, 12% of their mean size", "signs": "agree"}, "of_which_zero_point_kJ_mol": -2.6, "reaction_entropy_at_298_K_J_mol_K": 18.5, "ωB97M-V_reaction_free_energy_at_1_bar_kJ_mol": {"100 °C": 17.3, "200 °C": 15.5, "300 °C": 13.7, "400 °C": 11.8}, "paths": [{"whole_spin": "singlet", "tries": 64, "path": "The lowest found. A lower one may exist.", "stages": [{"no_barrier": "On the potential the free reactants can fall together into the products' complex with no barrier. ωB97X-D3(BJ) single points at 21 places on that approach, from +2 to -90 kJ/mol over those molecules in their lowest spins, show none over 4 kJ/mol, though one between two of them wouldn't show, and that functional and basis tend to bind more than ωB97M-V does."}], "lowest_complexes_found": [{"what": "a partly reacted form", "enthalpy_over_the_free_reactants_at_298_K_kJ_mol": {"ωB97M-V": -62.6, "PW6B95-D3(BJ)": -69.2, "PBE0-D3(BJ)": -63.5, "r²SCAN-D4": -59.1, "range": "10.1 kJ/mol, 16% of their mean size", "signs": "agree"}, "entropy_at_298_K_J_mol_K": -190.1, "parting": ["Zr–Cl 2.64 Å, order 0.49", "Al–C 2.03 Å, order 0.78"], "forming": ["Zr–C 2.56 Å, order 0.40", "Al–Cl 2.25 Å, order 0.70"], "other_bonds_between_the_two": ["Zr–Al 2.78 Å, order 0.15", "Zr–C 2.65 Å, order 0.33"], "charge_on_the_first_reactants_atoms_e": -0.11}, {"what": "the products' complex", "enthalpy_over_the_free_reactants_at_298_K_kJ_mol": {"ωB97M-V": -70.5, "PW6B95-D3(BJ)": -69.4, "PBE0-D3(BJ)": -68.7, "r²SCAN-D4": -66.2, "range": "4.3 kJ/mol, 6% of their mean size", "signs": "agree"}, "entropy_at_298_K_J_mol_K": -164.1, "parting": ["Zr–Cl 2.60 Å, order 0.54", "Al–C 4.37 Å, order 0.00"], "forming": ["Zr–C 2.18 Å, order 1.13", "Al–Cl 2.28 Å, order 0.61"], "other_bonds_between_the_two": ["Cl–Al 2.30 Å, order 0.59"], "charge_on_the_first_reactants_atoms_e": 0.06}]}], "rates": {"no_saddle": "The methods enter only by the reaction's free energy, so their agreement says nothing of the rate's error.", "°C": [100, 200, 300, 400], "log10_rate_constant_cm3_per_molecule_and_s": {"ωB97M-V": [-12.0, -11.2, -10.7, -10.4], "PW6B95-D3(BJ)": [-12.3, -11.5, -11.0, -10.6], "PBE0-D3(BJ)": [-12.2, -11.4, -10.9, -10.5], "r²SCAN-D4": [-12.3, -11.5, -10.9, -10.5], "CCSD(T)": [-12.4, -11.5, -11.0, -10.6], "range": [0.4, 0.3, 0.3, 0.2]}, "ωB97M-V_log10_chance_per_collision": [-2.5, -1.8, -1.3, -1.0], "ωB97M-V_limited_at_300_°C_by": "the products' parting, so this is only a ceiling, and the need to line up can make the real rate far lower"}, "run_times": ["search over shapes, conformers and spins, with the learned potential OrbMol-v2, 4 runs (8 to 13 atoms): 25 to 34 s each on 4 vCPUs (AMD EPYC, Intel Xeon).", "ωB97X-D3(BJ) relaxations and vibrations, and single points in four functionals, in PySCF, 2 runs (8 to 11 atoms): 178 to 221 s each on 8 vCPUs (AMD EPYC).", "ωB97X-D3(BJ) relaxations and vibrations, and single points in four functionals, in PySCF, 2 runs (10 to 13 atoms): 141 to 320 s each on 4 vCPUs (AMD EPYC).", "search for a reaction's path, with the learned potential OrbMol-v2 (21 atoms): 530 s on 16 vCPUs (AMD EPYC).", "ωB97X-D3(BJ) single points along a path, in PySCF (21 atoms): 412 s on 16 vCPUs (AMD EPYC).", "ωB97X-D3(BJ) relaxation of a complex, its vibrations, and single points in four functionals, in PySCF, 2 runs (21 atoms): 1,716 to 2,282 s each on 16 vCPUs (AMD EPYC).", "CCSD(T) in a triple-zeta basis, and MP2 in that and a quadruple-zeta one, in PySCF, 3 runs (8 to 13 atoms): 167 to 583 s each on 8 vCPUs (AMD EPYC).", "CCSD(T) in a triple-zeta basis, and MP2 in that and a quadruple-zeta one, in PySCF (11 atoms): 426 s on 16 vCPUs (AMD EPYC)."]}